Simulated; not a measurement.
{"material": "amorphous Si₇₄Al₁₈La₈ oxide", "family": "silicate, aluminate and oxynitride glasses", "design": {"Al": 18, "Mg": 0, "Sr": 0, "La": 8, "Y": 0, "Sc": 0, "Ta": 0, "Ti": 0, "nitrogen": 0}, "nominal_atomic_percent": {"Si": 25.78, "Al": 6.27, "La": 2.79, "O": 65.16}, "method": "One small cell of this glass, which a learned potential quenched from the melt. r²SCAN in the DFT code relaxed the atoms without spin, in a cell whose volume the potential had set, and HSE06 was run on the result. A gap lies between a cell's highest filled and lowest empty levels at Γ, so tail and defect states count. The formation energy is from the elements' crystals and O₂ and N₂ molecules, with no correction. The quench is many orders of magnitude faster than any real melt's, and the glass has no hydrogen or pores, so a deposited film may be denser or lighter. This composition may crystallise or unmix when it is really melted.", "check_against_measurements": "None of these values has been checked against measurements.", "atoms_in_the_cell": {"Al": 5, "La": 3, "O": 52, "Si": 20}, "shows_crystalline_order": false, "formation_energy_ev_per_atom": -3.045, "r2scan_gap_ev": 4.205, "hse06_gap_ev": 5.705, "relaxation": {"converged": true, "steps": 7, "energy_change_ev": -0.109, "largest_force_left_ev_per_angstrom": 0.031}, "structure_from_the_learned_potential": {"cubic_cell_side_angstrom": 10.624, "positions_angstrom": {"Al": [[8.502, 7.135, 1.384], [4.27, 8.087, 7.208], [0.703, 3.058, 3.194], [1.609, 4.996, 5.517], [5.19, 5.736, 8.056]], "La": [[2.565, 7.808, 10.07], [9.527, 0.17, 1.693], [10.569, 4.937, 0.06]], "O": [[0.731, 6.6, 9.131], [2.285, 5.583, 0.612], [6.939, 7.004, 2.11], [0.256, 1.952, 8.271], [2.267, 10.58, 5.571], [3.112, 5.513, 5.01], [5.916, 2.795, 10.267], [1.434, 3.502, 6.387], [3.386, 10.463, 3.114], [9.067, 9.756, 4.264], [0.224, 9.029, 6.023], [9.524, 2.926, 6.185], [7.746, 9.554, 6.549], [4.309, 1.475, 8.724], [1.322, 10.158, 8.149], [6.803, 5.95, 8.531], [8.838, 4.953, 4.558], [1.244, 3.463, 1.555], [7.321, 2.781, 4.94], [3.303, 3.213, 10.5], [1.49, 1.6, 3.624], [10.357, 4.459, 8.207], [0.897, 9.638, 3.532], [9.137, 6.777, 7.745], [9.604, 5.827, 2.105], [9.254, 8.665, 1.477], [6.915, 8.31, 4.404], [6.728, 0.301, 4.484], [3.679, 3.99, 2.432], [8.637, 6.433, 10.361], [5.55, 9.224, 2.305], [10.222, 7.293, 4.134], [4.587, 4.166, 8.392], [3.487, 9.44, 0.666], [5.049, 0.949, 1.33], [4.724, 7.205, 3.738], [6.757, 0.312, 8.583], [6.199, 3.224, 2.155], [0.695, 4.785, 3.923], [7.625, 8.489, 8.973], [5.031, 6.6, 6.357], [7.722, 1.36, 1.043], [5.621, 1.472, 6.534], [4.263, 7.109, 8.699], [5.484, 4.807, 4.235], [4.881, 2.276, 4.168], [0.249, 0.422, 10.466], [9.628, 2.69, 3.497], [2.593, 8.279, 6.897], [4.802, 9.71, 7.435], [0.688, 6.148, 6.391], [9.343, 10.452, 8.395]], "Si": [[0.143, 0.439, 8.88], [6.043, 7.91, 3.073], [2.064, 0.15, 3.954], [9.957, 5.76, 3.701], [7.881, 9.86, 8.142], [1.637, 9.534, 6.665], [4.53, 2.939, 9.436], [4.59, 6.023, 4.834], [6.125, 1.706, 5.042], [6.266, 2.01, 1.035], [8.0, 6.91, 8.912], [5.056, 3.598, 3.225], [10.427, 8.855, 4.48], [0.121, 3.154, 7.226], [2.737, 4.096, 1.116], [5.319, 0.554, 7.833], [7.578, 9.648, 4.965], [4.338, 10.184, 1.805], [10.588, 6.094, 7.79], [8.812, 3.317, 4.77]]}}, "structure_relaxed_by_dft": {"cubic_cell_side_angstrom": 10.624, "positions_angstrom": {"Al": [[8.473, 7.141, 1.369], [4.312, 8.103, 7.244], [0.72, 3.043, 3.218], [1.61, 4.991, 5.517], [5.235, 5.716, 8.052]], "La": [[2.654, 7.738, 10.097], [9.486, 0.173, 1.678], [10.572, 4.903, 0.037]], "O": [[0.75, 6.56, 9.165], [2.282, 5.517, 0.605], [6.932, 6.989, 2.148], [0.143, 1.959, 8.227], [2.312, 10.528, 5.611], [3.097, 5.541, 4.985], [5.883, 2.771, 10.246], [1.406, 3.492, 6.367], [3.403, 10.446, 3.151], [9.093, 9.73, 4.291], [0.276, 8.989, 6.047], [9.483, 2.978, 6.135], [7.756, 9.61, 6.569], [4.298, 1.471, 8.658], [1.274, 10.223, 8.161], [6.878, 5.868, 8.455], [8.829, 4.996, 4.502], [1.221, 3.42, 1.554], [7.303, 2.838, 4.837], [3.281, 3.176, 10.48], [1.534, 1.619, 3.7], [10.333, 4.479, 8.177], [0.909, 9.66, 3.564], [9.187, 6.845, 7.76], [9.629, 5.854, 2.076], [9.2, 8.68, 1.448], [6.909, 8.332, 4.431], [6.793, 0.33, 4.449], [3.646, 3.94, 2.439], [8.612, 6.439, 10.345], [5.593, 9.255, 2.312], [10.254, 7.302, 4.118], [4.564, 4.171, 8.389], [3.485, 9.362, 0.728], [4.981, 0.951, 1.319], [4.721, 7.238, 3.745], [6.729, 0.306, 8.621], [6.161, 3.217, 2.125], [0.699, 4.782, 3.922], [7.524, 8.448, 8.937], [5.012, 6.595, 6.351], [7.66, 1.318, 1.042], [5.726, 1.509, 6.53], [4.391, 7.128, 8.734], [5.451, 4.808, 4.205], [4.881, 2.254, 4.167], [0.238, 0.539, 10.48], [9.635, 2.703, 3.462], [2.599, 8.3, 7.113], [4.848, 9.735, 7.321], [0.74, 6.161, 6.42], [9.308, 10.389, 8.514]], "Si": [[0.091, 0.473, 8.905], [6.053, 7.931, 3.096], [2.089, 0.148, 4.006], [9.979, 5.777, 3.668], [7.845, 9.847, 8.175], [1.648, 9.537, 6.734], [4.507, 2.919, 9.404], [4.58, 6.035, 4.817], [6.157, 1.714, 5.012], [6.222, 1.988, 1.017], [8.006, 6.896, 8.881], [5.041, 3.576, 3.218], [10.459, 8.859, 4.506], [0.067, 3.172, 7.189], [2.718, 4.027, 1.114], [5.344, 0.568, 7.793], [7.605, 9.663, 4.981], [4.336, 10.171, 1.832], [10.612, 6.11, 7.8], [8.803, 3.359, 4.709]]}}, "run_times": ["a learned potential's quench at 7 K/ps in LAMMPS, 4 melts to a run, 4 runs (399 atoms): 3,759 to 4,385 s each on 4 vCPUs (AMD EPYC).", "a learned potential's quench of 6 small cells in LAMMPS (80 atoms): 222 s on 4 vCPUs (AMD EPYC).", "r²SCAN relaxation, 6 runs (78 to 80 atoms): 24 to 81 s each on 16 vCPUs (AMD EPYC, Intel Xeon).", "r²SCAN single point, 6 runs (78 to 80 atoms): 5 to 9 s each on 16 vCPUs (AMD EPYC, Intel Xeon).", "HSE06 single point, 6 runs (78 to 80 atoms): 10 to 30 s each on 16 vCPUs (AMD EPYC, Intel Xeon)."]}